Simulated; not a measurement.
{"film": "amorphous Ga–Zn oxide (Ga:Zn = 1:2)", "defect": "one added O", "series": "Added O atoms in amorphous Ga–Zn oxide (Ga:Zn = 1:2), from site to site", "method": "Plane-wave PAW DFT in our DFT code, at the one k-point (¼, ¼, ¼) and at the film's own fixed lattice. r²SCAN found the structures, with the middle of a smooth cutoff at 330 eV in the searches and then at 540 eV. HSE06, DD-PBE0 and HISS are single points at those structures, at 510 eV. DD-PBE0 has 1/ε∞ = 0.302 of exact exchange, by the film's calculated ε∞, and HISS is a double range-separated hybrid. An even number of electrons was relaxed without spin, and then tested for a lower magnetic state in r²SCAN, but in the hybrids only at a peroxide's saddles with a narrow gap. \"HSE06, relaxed\" is no single point, but has each structure converged again in HSE06. At each charge DFT relaxed starting structures about the site. Where a first round of those gave a form of the wanted sort, with an even number of electrons, a learned potential proposed more. The lowest form of that sort was taken, which needn't be the lowest in the cell. Where hops were searched, it then settled, step by step, into any lower minimum that it reaches with its charge kept, either over less than 0.2 eV or, if that minimum is no hop away, by a way no higher than its lowest hop. The film wasn't annealed about it. At −2 the added O is an oxide ion like the rest, and is taken to be the one that is left over when all O are matched to the perfect film's sites by the least movement. At 0 two O are bonded, as a peroxide. The first starts lay within about 3.5 Å of the chosen O, and were followed wherever they relaxed to. The charge −1, which has one hole within 4.2 Å of the added O, was searched from their forms. A single hole counts as trapped if two atoms have at least 0.45 of its spin in r²SCAN, by Hirshfeld's moments. r²SCAN tends to spread a hole, and to distort the film too little about it. It may find none where a hybrid would, and the hybrids' single points may bind one too weakly. That, or a missed form, would make the correlation energy U too low. So a hole was also relaxed in HSE06 directly, with the metals pushed back from one O near the defect, and the spin set there. It began from r²SCAN's lowest minimum, or from the form with no hole, and r²SCAN's starts may include its result. In \"HSE06, relaxed\", levels and comparisons between sites take the lower of the two forms, unless that hole went over 4.2 Å away. Where it's over 0.1 eV the lower, those comparisons leave out the other methods' values that involve this charge, as a film's means always do. They leave out those values in every method where HSE06's hole didn't stay at the defect, and r²SCAN's lies over 0.2 eV above one that spread or went elsewhere. A hop moves the defect by over 1.5 Å, or changes which anions are bonded to each other. It keeps its charge all the way, and in r²SCAN has a barrier back of at least 0.15 eV. Ways on which the charge leaves for a band weren't aimed at, and don't count. An oxide ion often moves by pushing on the next, so any O within 3 Å of it may make that move. But where the spare's own place moves no more than 1.5 Å, it's called a rearrangement, and isn't ranked among the ion's hops. A peroxide's paths were searched without spin, so a lower one on which its two holes part would be missed. A hop's barrier is r²SCAN's highest saddle over the start, with no zero-point energy or correction for images. Where it has several, those within 0.1 eV of that one were tested too, and some lower ones, as where its prefactor is large. So was every saddle at which a peroxide's bond is over 1.6 Å long, or shared with a third O, as the hybrids raise those. Its rate adds the waiting time over any of them that lengthens the wait by a quarter or more in some method. An untested one may still be the slowest. A rate is along that one way, and counts no time in any minimum but the start. A hop's end may fall further. A single hop may be undone, so these aren't the activation energies of diffusion. Climbing-image nudged elastic bands (NEBs) ran towards the likeliest neighbouring minima. A saddle was sought at each hump, and any that converged was relaxed down both sides, until saddles, or NEBs with no hump, joined the two ends, or a few rounds had run. The lowest hops found are given, with each sort of end in turn. Rates are from harmonic transition-state theory with quantum modes and no thermal expansion, times Skodje and Truhlar's tunnelling factor for a parabolic barrier. A prefactor is one saddle's rate divided by exp(−barrier/kT), so it includes the zero-point energy, which the barrier leaves out. Every method's rate has r²SCAN's prefactor, in which any other mode within 15 cm⁻¹ of zero counts as 15. The modes are the whole cell's, at the lower cutoff. Structures and charges are r²SCAN's. A way that was still unjoined after a few rounds of NEBs was dropped, unless those put it under every joined hop, in which case more were run. In, Ga and Zn count as bonded to O, F or N within 2.65, 2.35 and 2.5 Å, and to Cl within 0.35 more. Two anions are bonded within 2.1 Å, or 2.3 with Cl. A metal's count of O leaves out an added O₂. Its bond to O is broken or made if it passes that length by 0.15 Å on both sides.", "film's_making": "The film is modelled by 7 cubic, periodic and stoichiometric cells of 156 atoms, with no surface and no hydrogen of their own. A learned potential cooled each from a melt, at 30 K/ps from 1,900 to 700 K, at no pressure. Most compositions were cooled more slowly, but those like this one then tend to crystallise. 1 more of this film's cells was dropped for beginning to crystallise. r²SCAN relaxed the cells to zero pressure, though a cube keeps a shear stress of about 1 GPa, and aged them: it put a vacancy (neutral, and +2) or a proton at each O, or a hydride beside each metal atom, relaxed, undid that and relaxed again, and kept any form that was over 0.04 eV lower with no O–O or metal–metal bond. A wider search can still find lower ones. A sputtered or ALD film isn't made so, and its structure may differ.", "known_errors": "At 14 sites of seven such defects in two compositions, r²SCAN's search was repeated with about twice the starts and paths. Two, of F and Cl in an O's place, found lower starts and hadn't ended. Of the others' 14 lowest barriers, eight stayed within 0.05 eV, and six fell, by 3 to 23%, so a lower hop is often missed. Converged again in cells four times as large, in r²SCAN at the lower cutoff, 13 barriers moved by 0.06 eV (root mean square; 4% of their mean), and one of them by about 20%. Another, which moves 26 atoms, didn't converge there. At the same structures, 94 r²SCAN barriers, none of them O₂'s, differed in VASP by 0.05 eV (root mean square; 4% of their mean), and the oxide ion's by 9%. Against the RPA at the same structures, 131 barriers of F, Cl, N₂ and the oxide ion differed by 8% in r²SCAN, 4% in HSE06, 5% in DD-PBE0 and 14% in HISS (root mean squares, over their mean of 1.3 eV). But 31 of a peroxide were on average 5% under the RPA's in r²SCAN, and 28% over it in HSE06, 33% in DD-PBE0 and 55% in HISS. These defects' prefactors weren't tested, and nor was the harmonic approximation.", "lab_check": "We know of no measured barrier or rate that is surely this defect's, so these values are unchecked.", "cell": {"atoms": "Ga24 Zn48 O84", "side_Å": 12.54, "film's_density_g/cm³": 5.14}, "site": "cell 6, site 126, an O that was chosen at random, apart from its cell's others", "charges": [{"charge": "−2", "start": {"it_is": "an oxide ion", "its_anions": [{"atom": "O", "its_metals_(and_how_many_O_each_has)": "Zn at 1.82 Å (3 O), Zn at 1.93 Å (4 O), Zn at 1.95 Å (4 O)", "Bader_charge_e": -1.24}]}, "other_charges'_lowest_forms,_with_electrons_at_the_conduction_edge": {"0": {"away_Å": 1.9, "over_this_start,_with_that_move_but_no_barrier_eV": {"r²SCAN": 2.25, "HSE06": 2.75, "DD-PBE0": 3.78, "HISS": 3.62, "HSE06, relaxed": 2.77}}, "−1": {"away_Å": 0.6, "over_this_start,_with_that_move_but_no_barrier_eV": {"r²SCAN": 1.06, "HSE06": 1.51, "DD-PBE0": 2.02, "HISS": 1.97, "HSE06, relaxed": 1.51}}}, "search": "22 relaxations at neighbouring places, 17 NEBs and 20 saddles, some of which may be the same", "hops": [{"hop": "the spare oxide ion moves on", "the_spare's_place_moves,_whichever_O_takes_it,_by_Å": 4.08, "saddles_on_the_way": 2, "film's_change": {"furthest_move": "O by 1.70 Å", "move_over_0.5_Å": "8 O and 6 Zn", "bonds_broken": "8 Zn–O", "bonds_made": "1 Ga–O and 9 Zn–O"}, "saddle": {"its_unstable_mode_moves_most": "O", "moving_O's_metals": "Ga at 1.90 Å (5 O), Zn at 1.92 Å (4 O), Zn at 2.00 Å (5 O), Zn at 2.43 Å (5 O)", "atoms_within_3.5_Å_of_the_moving_O_xyz": "O 0.00 0.00 0.00; Ga -1.33 0.16 -1.34; Zn 1.13 -1.44 0.58; Zn 0.01 1.93 0.54; Zn -1.64 -1.37 1.17; O -1.92 1.75 -0.38; O -1.84 -1.73 -0.85; O 0.05 -1.19 2.43; O 1.64 1.47 1.75; O -0.20 0.66 -2.76; Ga 0.53 0.54 2.90; Zn 2.90 0.88 0.28; O -0.92 1.61 2.43; O 2.94 -0.99 0.11; Zn 1.65 1.08 -2.71; O 0.79 -3.32 0.51", "imaginary_wavenumber_cm⁻¹": 71}, "end": {"it_is": "an oxide ion", "its_anions": [{"atom": "O", "its_metals_(and_how_many_O_each_has)": "Zn at 1.97 Å (4 O), Ga at 1.99 Å (5 O), Zn at 2.03 Å (4 O), Zn at 2.08 Å (5 O)", "Bader_charge_e": -1.31}]}, "end_over_the_start_eV": {"r²SCAN": 0.82, "HSE06": 0.93, "DD-PBE0": 0.98, "HISS": 1.15, "HSE06, relaxed": 0.93}, "barrier_eV": {"r²SCAN": 1.23, "HSE06": 1.36, "DD-PBE0": 1.42, "HISS": 1.62, "HSE06, relaxed": 1.37}, "barrier's_range_across_methods": {"eV": 0.39, "percent_of_their_mean": 28}, "zero-point_change_eV": -0.07, "rates": {"100 °C": {"prefactor_THz": 19.0, "log10_of_the_rate_per_second": {"r²SCAN": -3.3, "HSE06": -5.1, "DD-PBE0": -5.9, "HISS": -8.6, "HSE06, relaxed": -5.2}, "range_in_decades": 5.3}, "250 °C": {"prefactor_THz": 14.0, "log10_of_the_rate_per_second": {"r²SCAN": 1.3, "HSE06": 0.0, "DD-PBE0": -0.5, "HISS": -2.5, "HSE06, relaxed": 0.0}, "range_in_decades": 3.8}, "400 °C": {"prefactor_THz": 12.0, "log10_of_the_rate_per_second": {"r²SCAN": 3.9, "HSE06": 2.9, "DD-PBE0": 2.4, "HISS": 0.9, "HSE06, relaxed": 2.8}, "range_in_decades": 2.9}}, "notes": ["Much of the cell rearranges on the way, so its barrier and prefactor may depend strongly on the cell's size."]}, {"hop": "the spare oxide ion moves on", "the_spare's_place_moves,_whichever_O_takes_it,_by_Å": 3.0, "saddles_on_the_way": 2, "film's_change": {"furthest_move": "O by 3.00 Å", "move_over_0.5_Å": "6 O, 3 Ga and 1 Zn", "bonds_broken": "2 Ga–O and 3 Zn–O", "bonds_made": "3 Ga–O and 2 Zn–O"}, "saddle": {"its_unstable_mode_moves_most": "O", "moving_O's_metals": "Zn at 1.84 Å (4 O), Ga at 1.91 Å (5 O)", "atoms_within_3.5_Å_of_the_moving_O_xyz": "O 0.00 0.00 0.00; Zn -1.76 0.31 -0.42; Ga -0.06 -1.85 -0.47; O 1.40 -1.43 -1.74; O -1.75 -1.64 -1.19; Ga 1.05 0.16 -2.51; O 2.36 -1.21 1.37; O -0.36 -2.66 1.40; Zn 2.70 0.74 1.56; Ga 1.14 -2.05 2.38; Zn 2.95 -1.48 -0.55", "imaginary_wavenumber_cm⁻¹": 138}, "end": {"it_is": "an oxide ion", "its_anions": [{"atom": "O", "its_metals_(and_how_many_O_each_has)": "Ga at 1.88 Å (4 O), Zn at 1.93 Å (4 O), Ga at 2.02 Å (5 O)", "Bader_charge_e": -1.28}]}, "end_over_the_start_eV": {"r²SCAN": 0.55, "HSE06": 0.55, "DD-PBE0": 0.64, "HISS": 0.82, "HSE06, relaxed": 0.55}, "barrier_eV": {"r²SCAN": 1.29, "HSE06": 1.35, "DD-PBE0": 1.45, "HISS": 1.67, "HSE06, relaxed": 1.35}, "barrier's_range_across_methods": {"eV": 0.38, "percent_of_their_mean": 27}, "zero-point_change_eV": -0.07, "rates": {"100 °C": {"prefactor_THz": 80.0, "log10_of_the_rate_per_second": {"r²SCAN": -3.5, "HSE06": -4.4, "DD-PBE0": -5.7, "HISS": -8.7, "HSE06, relaxed": -4.4}, "range_in_decades": 5.1}, "250 °C": {"prefactor_THz": 58.0, "log10_of_the_rate_per_second": {"r²SCAN": 1.3, "HSE06": 0.7, "DD-PBE0": -0.2, "HISS": -2.3, "HSE06, relaxed": 0.7}, "range_in_decades": 3.6}, "400 °C": {"prefactor_THz": 51.0, "log10_of_the_rate_per_second": {"r²SCAN": 4.0, "HSE06": 3.6, "DD-PBE0": 2.9, "HISS": 1.2, "HSE06, relaxed": 3.6}, "range_in_decades": 2.8}}}], "barriers_of_the_other_hops_that_were_found,_in_r²SCAN_at_the_lower_cutoff_eV": [1.35], "notes": ["In r²SCAN, another charge's lowest form lies under the top of every hop that was found, so it may sooner change its charge. Doing so in place may take more."]}, {"charge": "0", "start": {"it_is": "a peroxide ion", "bonds": ["O–O at 1.493 Å"], "its_anions": [{"atom": "O", "its_metals_(and_how_many_O_each_has)": "Ga at 1.89 Å (4 O), Zn at 2.03 Å (4 O)", "Bader_charge_e": -0.74}, {"atom": "O", "its_metals_(and_how_many_O_each_has)": "Zn at 2.05 Å (5 O), Zn at 2.23 Å (4 O), Zn at 2.24 Å (5 O)", "Bader_charge_e": -0.67}]}, "other_charges'_lowest_forms,_with_electrons_at_the_conduction_edge": {"−1": {"away_Å": 1.4, "over_this_start,_with_that_move_but_no_barrier_eV": {"r²SCAN": -1.19, "HSE06": -1.24, "DD-PBE0": -1.76, "HISS": -1.65, "HSE06, relaxed": -1.25}}, "−2": {"away_Å": 1.9, "over_this_start,_with_that_move_but_no_barrier_eV": {"r²SCAN": -2.25, "HSE06": -2.75, "DD-PBE0": -3.78, "HISS": -3.62, "HSE06, relaxed": -2.77}}}, "search": "36 relaxations at neighbouring places, 14 NEBs and 14 saddles, some of which may be the same", "hops": [{"hop": "the O–O bond passes to another pair of O", "saddles_on_the_way": 1, "film's_change": {"furthest_move": "O by 1.87 Å", "move_over_0.5_Å": "2 O and 2 Zn", "bonds_broken": "4 Zn–O", "bonds_made": "3 Zn–O"}, "saddle": {"its_unstable_mode_moves_most": "O", "bonds": ["O–O at 2.016 Å", "O–O at 1.932 Å"], "its_anions": [{"atom": "O", "its_metals_(and_how_many_O_each_has)": "Ga at 1.87 Å (4 O), Zn at 1.99 Å (4 O), Zn at 2.04 Å (4 O)", "Bader_charge_e": -1.06}, {"atom": "O", "its_metals_(and_how_many_O_each_has)": "Ga at 1.89 Å (4 O), Zn at 1.96 Å (4 O), Zn at 2.10 Å (4 O)", "Bader_charge_e": -1.03}, {"atom": "O", "its_metals_(and_how_many_O_each_has)": "Zn at 1.92 Å (4 O), Zn at 2.02 Å (4 O)", "Bader_charge_e": -0.65}], "moving_O's_metals": "Zn at 1.92 Å (4 O), Zn at 2.02 Å (4 O)", "atoms_within_3.5_Å_of_the_moving_O_xyz": "O 0.00 0.00 0.00; Zn 0.94 -0.08 -1.68; O -1.28 1.25 -0.73; O 0.80 -1.27 1.34; Zn 0.19 1.91 0.63; Ga -2.76 0.17 -0.27; Zn -0.20 -0.24 2.80; O -0.61 1.61 2.30; O -2.37 -1.59 -0.27; Ga 0.08 -2.92 0.85; O -0.27 -1.40 -2.86; O 1.25 1.58 -2.60; Zn -1.51 -2.42 -1.73; O 0.21 -3.31 -0.96; Zn 2.73 -1.16 1.82; O 2.47 -1.15 -2.17", "imaginary_wavenumber_cm⁻¹": 275}, "end": {"it_is": "a peroxide ion", "bonds": ["O–O at 1.492 Å"], "its_anions": [{"atom": "O", "its_metals_(and_how_many_O_each_has)": "Ga at 1.93 Å (4 O), Zn at 2.01 Å (4 O)", "Bader_charge_e": -0.75}, {"atom": "O", "its_metals_(and_how_many_O_each_has)": "Zn at 1.93 Å (4 O), Zn at 2.00 Å (4 O)", "Bader_charge_e": -0.65}]}, "end_over_the_start_eV": {"r²SCAN": 0.34, "HSE06": 0.34, "DD-PBE0": 0.34, "HISS": 0.35, "HSE06, relaxed": 0.33}, "barrier_eV": {"r²SCAN": 0.98, "HSE06": 1.43, "DD-PBE0": 1.55, "HISS": 1.74, "HSE06, relaxed": 1.41}, "barrier's_range_across_methods": {"eV": 0.76, "percent_of_their_mean": 54}, "zero-point_change_eV": -0.02, "rates": {"100 °C": {"prefactor_THz": 13.0, "log10_of_the_rate_per_second": {"r²SCAN": -0.1, "HSE06": -6.2, "DD-PBE0": -7.8, "HISS": -10.4, "HSE06, relaxed": -5.9}, "range_in_decades": 10.3}, "250 °C": {"prefactor_THz": 12.0, "log10_of_the_rate_per_second": {"r²SCAN": 3.6, "HSE06": -0.7, "DD-PBE0": -1.8, "HISS": -3.7, "HSE06, relaxed": -0.5}, "range_in_decades": 7.4}, "400 °C": {"prefactor_THz": 11.0, "log10_of_the_rate_per_second": {"r²SCAN": 5.7, "HSE06": 2.4, "DD-PBE0": 1.5, "HISS": 0.0, "HSE06, relaxed": 2.5}, "range_in_decades": 5.7}}}], "barriers_of_the_other_hops_that_were_found,_in_r²SCAN_at_the_lower_cutoff_eV": [1.03, 1.35, 1.47, 1.64, 1.83, 2.28], "notes": ["In r²SCAN, HSE06, DD-PBE0, HISS and relaxed HSE06, another charge's lowest form lies under the top of every hop that was found, so it may sooner change its charge in a film that has free electrons. Doing so in place may take more."]}], "note_on_the_runs": "A run of rough relaxations has up to four, with the time of all and the steps of the longest.", "run_times": ["rough r²SCAN relaxations of a search, in our DFT code, 15 runs (157 atoms): 189 to 1,095 s each on 4 vCPUs (AMD EPYC, AMD EPYC 9755, Intel Xeon).", "rough r²SCAN bands, with their saddles and descents, in our DFT code, 31 runs (157 atoms): 194 to 2,823 s each on 4 vCPUs (AMD EPYC, AMD EPYC 9755, Intel Xeon).", "r²SCAN saddle search and single point, in our DFT code, 3 runs (157 atoms): 295 to 437 s each on 8 vCPUs (AMD EPYC 9755).", "single points in HSE06, DD-PBE0, HISS, with the search for lower states, in our DFT code, 6 runs (157 atoms): 39 to 182 s each on one H100.", "HSE06 saddle search and single point, in our DFT code, 3 runs (157 atoms): 21 to 29 s each on one H100.", "r²SCAN relaxation and single point, in our DFT code, 3 runs (157 atoms): 196 to 230 s each on 8 vCPUs (AMD EPYC 9755).", "HSE06 relaxation and single point, in our DFT code, 3 runs (157 atoms): 19 to 30 s each on one H100.", "the whole cell's rough r²SCAN force constants, by finite differences, in our DFT code, 5 runs (157 atoms): 151 to 211 s each on one H100."]}